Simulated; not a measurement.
{"formula": "Y6Mg23Ga", "space_group": "Fm-3m", "property": "plasma frequency and Fermi velocity", "method": {"name": "r²SCAN", "program": "The DFT code and BoltzTraP2 26.3.1", "known_error": "In our tests on 28 metals, its plasma frequencies missed the measured ones by 13% in the median and were mostly too high, most of all in the magnets Fe and FeSn, at 1.7 and 2.6 times the measured."}, "notes": ["BoltzTraP2 interpolated the bands from 511 irreducible k-points. The sums over the Fermi surface are at 300 K, without spin–orbit coupling. The plasma frequency is Drude's, unscreened. All electrons are taken to have one mean free path λ, which isn't calculated. Correlations that make electrons heavier are left out."], "structure": {"cell": {"a": 14.318}, "sites": [["Y", "24e", 0.298, 0, 0], ["Mg", "4a", 0, 0, 0], ["Mg", "24d", 0, 0.25, 0.25], ["Mg", "32f", 0.1215, 0.1215, 0.1215], ["Mg", "32f", 0.3319, 0.3319, 0.3319], ["Ga", "4b", 0.5, 0.5, 0.5]], "relaxed_in": "r²SCAN", "starting_structure": "a guess, made by putting other elements into another crystal's structure, and relaxing or resizing it with learned potentials"}, "values": {"plasma_frequency_eV": 2.47, "rms_fermi_velocity_1e5_m_per_s": 3.49, "resistivity_times_mean_free_path_1e-16_ohm_m2": 30.8}, "ground_state": {"method": "r²SCAN", "program": "dft", "energy_above_hull_meV_per_atom": 0, "magnetic_order": "none"}, "notes_on_the_results": {"notes": ["On their own k-mesh, these sums have 0.47 states per eV and atom at the Fermi level."]}, "run_times": {"this_property": ["r²SCAN single point with band energies, 11 runs (30 atoms, 4×4×4 k-mesh): from 12 s (bands at 10 k-points) to 2.5 min (bands at 320 k-points) on 16 vCPUs, summing to 12 min.", "BoltzTraP2, band interpolation and Boltzmann transport, 6 runs (30 atoms): from 2 s (12 bands, 10 irreducible k-points) to 11 s (13 bands, 511 irreducible k-points) on 4 vCPUs (Intel Xeon), summing to 28 s.", "Together these used 3.2 vCPU-hours."]}}